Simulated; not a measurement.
{"series": "Ordered monolayers: R = 11-hydroxyundecyl; bare Cu₂O(111); 3.23 molecules per nm²", "what_changes": "the head", "about": "These values are gathered from the members' own records, and the series may have further members that aren't given here. A pair of members is compared in the methods that have both. The methods disagree on it if two put it in opposite orders, each by more than any stated margin, and it's otherwise too close to tell if one is within that margin. Signs are counted likewise. A percentage is null where the mean size is within the margin. Agreement between methods doesn't show that they're right.", "quantities": [{"quantity": "the energy of the equation, per molecule, in eV", "methods_and_checks": ["Plane-wave PAW DFT in VASP 6.6.1, at 0 K with no vibrations. rev-vdW-DF2 relaxed the structures, and r²SCAN+rVV10, optB88-vdW and BEEF-vdW are single points on those. These calculations missed our marks against measured monolayers, as their changes of work function are off by 69 to 87%, mostly too negative, and their energies are unchecked. A second, harder search of 55 random layers found a packing over 0.1 eV lower for 3 of them, by up to 0.3 eV (16%). It moved their changes of work function, which depend strongly on the packing, by about 0.14 eV (12%) on average, and by up to 1.6 eV."], "members": [{"member": "R–COOH → RCOO* + H*", "note": "Protons moved as it relaxed. In each cell the molecules have given none to the face, where by the equation they give 1. The values are of the relaxed structure. One of the face's Cu has moved by 1.3 Å under the layer, and the values include that change of the face.", "rev-vdW-DF2": -2.38, "r²SCAN+rVV10": -2.49, "optB88-vdW": -2.81, "BEEF-vdW": -2.02}, {"member": "R–PO(OH)₂ → RPO₃H* + H*", "note": "One of the face's Cu has moved by 1.4 Å under the layer, and the values include that change of the face.", "rev-vdW-DF2": -3.03, "r²SCAN+rVV10": -3.2, "optB88-vdW": -3.53, "BEEF-vdW": -2.72}, {"member": "R–SH → RS* + H*", "note": "One of the face's Cu has moved by 1.7 Å under the layer, and the values include that change of the face.", "rev-vdW-DF2": -2.54, "r²SCAN+rVV10": -2.73, "optB88-vdW": -2.93, "BEEF-vdW": -2.25}], "agreement": {"margin": 0.1, "all methods": {"on_each_member's_sign": {"agree": 3, "disagree": 0}, "on_each_pair's_order": {"agree": 3, "disagree": 0}}, "r²SCAN+rVV10 against rev-vdW-DF2": {"on_each_member's_sign": {"agree": 3, "disagree": 0}, "on_each_pair's_order": {"agree": 3, "disagree": 0}, "mean_difference": -0.157, "mean_absolute_difference_as_percent_of_the_mean_size": 5.9, "mean_absolute_difference_in_changes_between_members_as_percent_of_their_mean_size": 12.3}, "optB88-vdW against rev-vdW-DF2": {"on_each_member's_sign": {"agree": 3, "disagree": 0}, "on_each_pair's_order": {"agree": 3, "disagree": 0}, "mean_difference": -0.44, "mean_absolute_difference_as_percent_of_the_mean_size": 16.6, "mean_absolute_difference_in_changes_between_members_as_percent_of_their_mean_size": 16.9}, "BEEF-vdW against rev-vdW-DF2": {"on_each_member's_sign": {"agree": 3, "disagree": 0}, "on_each_pair's_order": {"agree": 3, "disagree": 0}, "mean_difference": 0.32, "mean_absolute_difference_as_percent_of_the_mean_size": 12.1, "mean_absolute_difference_in_changes_between_members_as_percent_of_their_mean_size": 10.8}}}, {"quantity": "the change of work function, in eV", "methods_and_checks": ["Plane-wave PAW DFT in VASP 6.6.1, at 0 K with no vibrations. rev-vdW-DF2 relaxed the structures, and r²SCAN+rVV10, optB88-vdW and BEEF-vdW are single points on those. These calculations missed our marks against measured monolayers, as their changes of work function are off by 69 to 87%, mostly too negative, and their energies are unchecked. A second, harder search of 55 random layers found a packing over 0.1 eV lower for 3 of them, by up to 0.3 eV (16%). It moved their changes of work function, which depend strongly on the packing, by about 0.14 eV (12%) on average, and by up to 1.6 eV."], "members": [{"member": "R–COOH → RCOO* + H*", "note": "Protons moved as it relaxed. In each cell the molecules have given none to the face, where by the equation they give 1. The values are of the relaxed structure. One of the face's Cu has moved by 1.3 Å under the layer, and the values include that change of the face.", "rev-vdW-DF2": -1.02, "r²SCAN+rVV10": -1.06, "optB88-vdW": -1.02, "BEEF-vdW": -0.93}, {"member": "R–PO(OH)₂ → RPO₃H* + H*", "note": "One of the face's Cu has moved by 1.4 Å under the layer, and the values include that change of the face.", "rev-vdW-DF2": -0.58, "r²SCAN+rVV10": -0.57, "optB88-vdW": -0.57, "BEEF-vdW": -0.44}, {"member": "R–SH → RS* + H*", "note": "One of the face's Cu has moved by 1.7 Å under the layer, and the values include that change of the face.", "rev-vdW-DF2": -1.56, "r²SCAN+rVV10": -1.55, "optB88-vdW": -1.56, "BEEF-vdW": -1.44}], "agreement": {"margin": 0.3, "all methods": {"on_each_member's_sign": {"agree": 3, "disagree": 0}, "on_each_pair's_order": {"agree": 3, "disagree": 0}}, "r²SCAN+rVV10 against rev-vdW-DF2": {"on_each_member's_sign": {"agree": 3, "disagree": 0}, "on_each_pair's_order": {"agree": 3, "disagree": 0}, "mean_difference": -0.00667, "mean_absolute_difference_as_percent_of_the_mean_size": 1.9, "mean_absolute_difference_in_changes_between_members_as_percent_of_their_mean_size": 5.1}, "optB88-vdW against rev-vdW-DF2": {"on_each_member's_sign": {"agree": 3, "disagree": 0}, "on_each_pair's_order": {"agree": 3, "disagree": 0}, "mean_difference": 0.00333, "mean_absolute_difference_as_percent_of_the_mean_size": 0.3, "mean_absolute_difference_in_changes_between_members_as_percent_of_their_mean_size": 1.0}, "BEEF-vdW against rev-vdW-DF2": {"on_each_member's_sign": {"agree": 3, "disagree": 0}, "on_each_pair's_order": {"agree": 3, "disagree": 0}, "mean_difference": 0.117, "mean_absolute_difference_as_percent_of_the_mean_size": 11.1, "mean_absolute_difference_in_changes_between_members_as_percent_of_their_mean_size": 5.1}}}]}